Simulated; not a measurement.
{"formula": "Nb5Co4P4", "space_group": "I4/m", "property": "magnetic ground state among collinear orders", "method": {"name": "r²SCAN", "program": "dft", "known_error": "On metals of V to Ni other than oxides and halides in our tests, it told rightly whether a magnet has a net moment or is an antiferromagnet in 82 of 96, made strong magnets' net moments 14% too large on average, and gave moments to 13 of 22 that have no magnetic order. Its competing phases and elements may have used any of our builds. Put on one zero, their energies agreed within 0.13 meV per atom in nine of ten, but about one magnetic run in fifty ended in another state."}, "notes": ["The moments are spins alone, and a site's is that within a sphere whose radius is about 0.4 of its atom's shortest bond.", "A label such as Nb1 counts that element's sites, in the structure's order.", "Moments that are too large can reverse the polarisation's sign, as they do in iron.", "In our tests r²SCAN made most magnetic metals' net moments too large, a few by over half. A weak moment can be several times too large, and even a large one may not be real."], "caution": "Some of these results are doubtful; see the notes after them.", "structure": {"cell": {"a": 9.894, "c": 3.519}, "sites": [["Nb", "2a", 0, 0, 0], ["Nb", "8h", 0.3033, 0.3695, 0], ["Co", "8h", 0.1036, 0.5769, 0], ["P", "8h", 0.0565, 0.2607, 0]], "relaxed_in": "r²SCAN", "starting_structure": "a guess, made by putting other elements into another crystal's structure, and relaxing or resizing it with learned potentials"}, "values": {"magnetic_order": "ferromagnetic", "kind_of_order_is_decided_in_this_method": false, "net_moment_μB_per_formula_unit": 4.79, "magnetisation_T": 0.32, "site_moments_μB": {"Nb1": -0.04, "Nb2": 0.05, "Co": 1.22}, "spin_polarisation_at_fermi_level_percent": -19, "list_of_orders": [{"order": "parallel spins", "energy_meV_per_magnetic_atom": 0}, {"order": "spins opposed in none of the Co–Co pairs at 2.52 Å, none at 3.52 Å and half at 4.82 Å", "energy_meV_per_magnetic_atom": 2.8}, {"order": "spins opposed in none of the Co–Co pairs at 2.52 Å, none at 3.52 Å and all at 4.82 Å", "energy_meV_per_magnetic_atom": 6.6}, {"order": "spins opposed in all of the Co–Co pairs at 3.52 Å and half at 4.82 Å (1.2 μB on only half of the Co)", "energy_meV_per_magnetic_atom": 54}]}, "ground_state": {"method": "r²SCAN", "program": "dft", "energy_above_hull_meV_per_atom": 0}, "notes_on_the_results": {"notes": ["By their coarse meshes of k-points, the list's energies can be several meV off.", "The polarisation is averaged over about 0.1 eV, and is negative since it favours the minority spin.", "The magnetic order is undecided, since the lowest states are too close to rank with confidence. The values are for one of them.", "This is the lowest state found from 12 collinear starts. The list's distances and energies, per Co, are from rougher runs with fewer k-points, on the structure relaxed from parallel spins. The list leaves out further states, from +59 up."]}}